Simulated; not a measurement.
{"reaction": "Rh(acac)(cod) + H → Rh(cyclo[CH2CH2CHCHCH2CHCHCH])(acac) + H2", "what": "Abstraction in the gas: H takes H from C.", "abbreviations": {"acac": "acetylacetonate, C5H7O2", "cod": "1,5-cyclooctadiene, C8H12"}, "about": "One reaction of two uncharged molecules in the gas. The first is a precursor for atomic layer or chemical vapour deposition, a fragment of one or the product of its earlier exchanges, and the other a co-reactant, etchant, by-product or radical that it may meet. Such reactions run where doses overlap, and are only analogues of those on a surface. The reaction was listed by rule, so the same pair may react faster in another way, and its molecules may never have been made. Each is taken as a monomer, though some, such as BH3 and many of Al's, dimerise. Formulas show which atoms are joined, and no multiple bonds.", "method": {"program": "PySCF 2.15.1, in Gaussian basis sets with density fitting. Elements beyond Kr have scalar-relativistic core potentials, and lighter ones no relativity.", "search": "The learned potential OrbMol-v2 searched each molecule's shapes, conformers and spins. It sought the path from random guesses with the bonds half made, and by drawing the free molecules together, and followed each saddle down on both sides. Isomers of one complex are taken to interconvert freely.", "structures": "The lowest few forms of each molecule and the lowest path's saddles were relaxed in ωB97X-D3(BJ), in def2-TZVP with def2-SVP on C and H. So were that path's intermediates, and the reactants' complex and the deepest one where the potential binds them by over 34 kJ/mol, in one whole spin. That functional also gave the harmonic vibrations (by finite differences), the dipoles, the Mayer bond orders and the Hirshfeld charges, whose free atoms are spherical, spin-restricted Hartree–Fock ones.", "energies": "Single points on those structures in def2-TZVPD, with no counterpoise correction. ωB97M-V is the main method, and each molecule has the spin that is lowest in it. Open shells are unrestricted, and so is a singlet saddle, pair's complex or molecule with a partly filled d shell, where ωB97X-D3(BJ) finds that lower. Those states were tested for stability only in that functional, from which the others start. The d⁰ molecules of Cr, Ru and Os were tested too, unless a doubt says otherwise, but are taken as open shells only where all four functionals prefer that by 8 kJ/mol or more, since exact exchange favours it. Other singlet molecules are restricted and untested. r²SCAN has no exact exchange, and usually puts barriers too low. Spin–orbit coupling is left out, but for the levels of free O, OH and halogen atoms, which are from separate first-order PBE0 runs in our DFT code.", "thermal_terms": "Ideal gases at 1 bar, of rigid rotors with unscaled harmonic vibrations, each in one conformer. The entropy of modes under about 100 cm⁻¹ is damped by Grimme's formula. All the methods share these terms.", "rates": "Transition-state theory from the free reactants over each saddle, with Eckart's tunnelling. That is in series with their meeting, as hard spheres 5 Å across, and with the products' parting, by detailed balance with such a meeting (or for a single product, with its falling apart at kT/h). They're forward rates, in the limit of high pressure, with any complex in a steady state. An error of 10 kJ/mol changes one eightfold at 300 °C. The shared entropies' error can be tenfold too, and isn't in the spread."}, "known_errors": ["Against measurements on small molecules, ωB97M-V missed three of our five marks. Its reaction enthalpies are off by 7 kJ/mol on average (8%) in 27 cases with no transition metal, which passed, and by 20 (24%) in 14 with one, which missed. Its 16 rates of abstraction are off threefold on average, which passed. Its 12 other rates are off twentyfold, and their changes between like cases by 106%, which missed. The worst are its only two of transition metals: Ti(NMe2)4 with NH3 is ten million times too slow, for no known reason, and Fe(CO)4 with H2, which changes spin, 20,000 times too fast. Its 20 activation energies are off by 7 kJ/mol (42%), which missed. In that order CCSD(T), which lacks that Ti case, is off by 6%, 16%, elevenfold, eightfold and 21%. Four more cases have no calculated rate. Nearly all the rates are of silanes and germanes, and none is of Mo, W, Ru, Rh or Ir, nor of an exchange between centres, a silylation, an addition to an oxo or a transfer of O.", "In 47 random cases with a rate, most of them small, a separate search from other random starts gave one over ten times higher in 1 (2%), by 300,000 times, and over ten times lower in 2.", "DFT refines only the potential's lowest saddle for a stage, unless that fails. "], "molecules": {"Rh(acac)(cod)": {"spin": "singlet", "reacting_bonds": ["C–H 1.11 Å, order 0.94"], "charges_e": ["Rh +0.34", "C -0.07"], "dipole_D": 0.47, "symmetry_number": 2}, "H": {"spin": "doublet", "dipole_D": 0.0, "symmetry_number": 1}, "Rh(cyclo[CH2CH2CHCHCH2CHCHCH])(acac)": {"spin": "doublet", "charges_e": ["Rh +0.35"], "dipole_D": 0.64, "symmetry_number": 1}, "H2": {"spin": "singlet", "reacting_bonds": ["H–H 0.76 Å, order 1.00"], "dipole_D": 0.0, "symmetry_number": 2}}, "reaction_enthalpy_at_298_K_kJ_mol": {"ωB97M-V": -61.9, "PW6B95-D3(BJ)": -70.6, "PBE0-D3(BJ)": -57.4, "r²SCAN-D4": -75.9, "range": "18.5 kJ/mol, 28% of their mean size", "signs": "agree"}, "of_which_zero_point_kJ_mol": -10.4, "reaction_entropy_at_298_K_J_mol_K": 33.8, "ωB97M-V_reaction_free_energy_at_1_bar_kJ_mol": {"100 °C": -74.6, "200 °C": -78.2, "300 °C": -81.9, "400 °C": -85.6}, "paths": [{"whole_spin": "doublet", "tries": 208, "path": "The lowest found. A lower one may exist.", "stages": [{"saddle_between": "the reactants' complex and the products' complex, by descents on the potential, whose saddle is like this one", "imaginary_mode_cm-1": "1358i", "enthalpy_over_the_free_reactants_at_298_K_kJ_mol": {"ωB97M-V": 16.2, "PW6B95-D3(BJ)": 5.1, "PBE0-D3(BJ)": 1.1, "r²SCAN-D4": -16.9, "range": "33.1 kJ/mol, 337% of their mean size", "signs": "differ"}, "of_which_zero_point_kJ_mol": -6.9, "entropy_at_298_K_J_mol_K": -90.2, "parting": ["C–H 1.28 Å, order 0.56"], "forming": ["H–H 1.02 Å, order 0.41"], "charge_on_the_first_reactants_atoms_e": 0.04, "spin_on_them": 0.51, "structure_Å": "Rh 0.00 0.00 0.00; C 0.75 0.76 -4.20; H 0.57 0.18 -5.11; H 1.83 0.98 -4.11; H 0.22 1.72 -4.27; C 0.30 0.04 -2.95; O 0.49 0.68 -1.87; C -0.29 -1.24 -3.07; H -0.38 -1.64 -4.08; C -0.76 -2.04 -2.02; C -1.36 -3.39 -2.33; H -2.39 -3.42 -1.95; H -1.36 -3.61 -3.41; H -0.80 -4.17 -1.79; O -0.74 -1.74 -0.78; C 1.41 1.34 0.78; H 2.07 1.59 -0.06; C 0.15 1.95 0.79; H -0.08 2.62 -0.04; C -0.70 2.13 2.04; H -0.06 2.26 2.92; H -1.29 3.06 1.96; C -1.66 0.95 2.23; H -1.84 0.83 3.49; H -2.67 1.16 1.87; C -1.16 -0.36 1.71; H -1.94 -1.08 1.42; C 0.14 -0.86 1.92; H 0.27 -1.94 1.75; C 1.17 -0.18 2.80; H 1.77 -0.94 3.32; H 0.66 0.40 3.58; C 2.11 0.72 1.97; H 2.95 0.12 1.59; H 2.56 1.51 2.61; H -1.90 0.79 4.50"}], "lowest_complexes_found": [{"what": "the reactants' complex", "enthalpy_over_the_free_reactants_at_298_K_kJ_mol": {"ωB97M-V": -106.1, "PW6B95-D3(BJ)": -94.8, "PBE0-D3(BJ)": -89.7, "r²SCAN-D4": -96.9, "range": "16.4 kJ/mol, 17% of their mean size", "signs": "agree"}, "entropy_at_298_K_J_mol_K": -84.5, "parting": ["C–H 1.10 Å, order 0.94"], "forming": ["H–H 2.47 Å, order 0.00"], "other_bonds_between_the_two": ["Rh–H 1.54 Å, order 0.87"], "charge_on_the_first_reactants_atoms_e": 0.07, "spin_on_them": 0.99}]}], "rates": {"°C": [100, 200, 300, 400], "log10_rate_constant_cm3_per_molecule_and_s": {"ωB97M-V": [-12.9, -12.4, -12.1, -11.8], "PW6B95-D3(BJ)": [-11.5, -11.3, -11.1, -11.0], "PBE0-D3(BJ)": [-11.0, -10.9, -10.8, -10.7], "r²SCAN-D4": [-9.0, -9.2, -9.3, -9.4], "range": [3.9, 3.2, 2.8, 2.4]}, "ωB97M-V_log10_chance_per_collision": [-4.2, -3.8, -3.5, -3.3], "ωB97M-V_limited_at_300_°C_by": "a saddle", "ωB97M-V_tunnelling_factor_at_the_highest_saddle": [3.1, 2.0, 1.6, 1.4]}, "run_times": ["search over shapes, conformers and spins, with the learned potential OrbMol-v2, 2 runs (34 to 35 atoms): 148 to 163 s each on 16 vCPUs (AMD EPYC).", "ωB97X-D3(BJ) relaxations and vibrations, and single points in four functionals, in PySCF, 2 runs (34 to 35 atoms): 6,096 to 9,045 s each on 16 vCPUs (AMD EPYC).", "ωB97X-D3(BJ) relaxations and vibrations, and single points in four functionals, in PySCF, 2 runs (1 to 2 atoms): 3 to 8 s each on 4 vCPUs (AMD EPYC).", "search over shapes, conformers and spins, with the learned potential OrbMol-v2 (2 atoms): 12 s on 4 vCPUs (Intel Xeon).", "search for a reaction's path, with the learned potential OrbMol-v2, 2 runs (36 atoms): 701 to 1,001 s each on 16 vCPUs (AMD EPYC, Intel Xeon).", "ωB97X-D3(BJ) saddle search and vibrations, and single points in four functionals, in PySCF (36 atoms): 10,202 s on 16 vCPUs (Intel Xeon).", "ωB97X-D3(BJ) relaxation of a complex, its vibrations, and single points in four functionals, in PySCF (36 atoms): 10,814 s on 16 vCPUs (AMD EPYC)."]}